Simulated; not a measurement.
{"series": "Adsorption of trimethylsilyl compounds, Me3SiX, on a free monolayer of MoS₂, with one top S in 16 missing", "what_changes": "the group X", "about": "These values are gathered from the members' own records, and the series may have further members that aren't given here. A pair of members is compared in the methods that have both. The methods disagree on it if two put it in opposite orders, each by more than any stated margin, and it's otherwise too close to tell if one is within that margin. Signs are counted likewise. A percentage is null where the mean size is within the margin. Agreement between methods doesn't show that they're right.", "quantities": [{"quantity": "adsorption energy, in eV", "methods_and_checks": ["Plane-wave PAW DFT, with one adsorbate in a periodic slab's cell. A learned potential proposed the poses, r²SCAN+rVV10 relaxed the best, and the other functionals took its lowest structure, which they relaxed again on metals and left as it was elsewhere, so another form may be lower in them. Each value is for the lowest structure found in which the adsorbate stays whole, counted from the clean slab and the free adsorbate, and is negative for binding. A member that reacted in every start, or in effect in its lowest structure, is missing. Reactions weren't searched for and no barrier was calculated, so a member with no remark on a lower product may be only metastable too. Members can also differ in their cell, as each one's coverage shows, and unlike surfaces in their slab's thickness and in how fully they're ended."], "members": [{"member": "SiHMe3", "note": "0.7 per nm²; no bond to the surface; its class is unchecked against measurements", "r²SCAN+rVV10": -0.4, "rev-vdW-DF2": -0.4, "RPBE-D3": -0.48, "HSE06-D3": -0.62, "ωB97M-V": -0.5}, {"member": "SiMe4", "note": "0.7 per nm²; no bond to the surface; its class is unchecked against measurements", "r²SCAN+rVV10": -0.4, "rev-vdW-DF2": -0.4, "RPBE-D3": -0.49, "HSE06-D3": -0.61, "ωB97M-V": -0.51}, {"member": "SiMe3Cl", "note": "0.7 per nm²; no bond to the surface; its class is unchecked against measurements", "r²SCAN+rVV10": -0.44, "rev-vdW-DF2": -0.42, "RPBE-D3": -0.49, "HSE06-D3": -0.65, "ωB97M-V": -0.55}, {"member": "SiMe3(NMe2)", "note": "0.7 per nm²; no bond to the surface; its class is unchecked against measurements", "r²SCAN+rVV10": -0.61, "rev-vdW-DF2": -0.6, "RPBE-D3": -0.67, "HSE06-D3": -0.83, "ωB97M-V": -0.73}, {"member": "SiMe3(NHSiMe3)", "note": "0.7 per nm²; no bond to the surface; its class is unchecked against measurements", "r²SCAN+rVV10": -0.63, "rev-vdW-DF2": -0.61, "RPBE-D3": -0.74, "HSE06-D3": -0.95, "ωB97M-V": -0.78}], "agreement": {"margin": 0.05, "all methods": {"on_each_member's_sign": {"agree": 5, "disagree": 0}, "on_each_pair's_order": {"agree": 6, "disagree": 0, "too_close_to_tell": 4}}, "rev-vdW-DF2 against r²SCAN+rVV10": {"on_each_member's_sign": {"agree": 5, "disagree": 0}, "on_each_pair's_order": {"agree": 6, "disagree": 0, "too_close_to_tell": 4}, "mean_difference": 0.01, "mean_absolute_difference_as_percent_of_the_mean_size": 2.0, "mean_absolute_difference_in_changes_between_members_as_percent_of_their_mean_size": 9.0}, "RPBE-D3 against r²SCAN+rVV10": {"on_each_member's_sign": {"agree": 5, "disagree": 0}, "on_each_pair's_order": {"agree": 6, "disagree": 0, "too_close_to_tell": 4}, "mean_difference": -0.078, "mean_absolute_difference_as_percent_of_the_mean_size": 15.7, "mean_absolute_difference_in_changes_between_members_as_percent_of_their_mean_size": 22.4}, "HSE06-D3 against r²SCAN+rVV10": {"on_each_member's_sign": {"agree": 5, "disagree": 0}, "on_each_pair's_order": {"agree": 6, "disagree": 0, "too_close_to_tell": 4}, "mean_difference": -0.236, "mean_absolute_difference_as_percent_of_the_mean_size": 47.6, "mean_absolute_difference_in_changes_between_members_as_percent_of_their_mean_size": 34.3}, "ωB97M-V against r²SCAN+rVV10": {"on_each_member's_sign": {"agree": 5, "disagree": 0}, "on_each_pair's_order": {"agree": 6, "disagree": 0, "too_close_to_tell": 4}, "mean_difference": -0.118, "mean_absolute_difference_as_percent_of_the_mean_size": 23.8, "mean_absolute_difference_in_changes_between_members_as_percent_of_their_mean_size": 16.4}}}]}